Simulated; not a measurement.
{"material": "R3c LiNbO₃(11-20) on P2₁/c ZrO₂(110)", "family": "junctions of semiconductors and insulators", "design": {"substrate": "ZrO2", "film": "LiNbO3", "fit": 1}, "method": "One abrupt interface between two stoichiometric slabs in vacuum, at 0 K, with the film strained to the substrate. Indices are on the axes of each space group's standard setting. Each crystal was relaxed beforehand in r²SCAN+rVV10 in VASP. The learned potential PET-MAD ranked its faces and endings, and with D3 chose the arrangement, and but for magnetic metals and some other magnets set the film's thinning and inner displacements and each slab's far face, which DFT holds as they are. r²SCAN+rVV10 in our DFT code (PAW, 480 eV, dipole correction) relaxed up to 6 Å on each side of the interface, and the same atoms of each slab alone, for up to three pairs of endings. The values are those of the pair with the highest work of separation less the cost of its two cuts, which is the potential's less what the bare slabs gain in DFT. Band edges are those of the unstrained bulk crystals in HSE06, plus any spin–orbit shift from r²SCAN in VASP, lined up by the atoms' potentials in each slab's middle, and followed to the interface along any field there.", "check_against_measurements": {"summary": "The valence offsets were compared with published measurements on 103 pairs, whatever face was measured, and the conduction offsets on 40, many of them derived from measured gaps. They were 0.91 and 0.93 eV off (root mean square). Half of the valence offsets were within 0.38 eV, but 19 missed by over 1 eV, and the worst by 3.9 eV. Sorted afterwards, those with a face that is said to be made neutral by a partly filled plane, or with a warning of a field, did no better than predicting no change, and those with a gap of over 6 eV were about 1.2 eV off. The work and the dipole are unchecked. About a fifth of the library was added after this comparison: most of its magnets, ordered alloys and semimetals, every crystal of over 24 atoms, and those with Pr, Nd or a noble gas.", "properties": {"valence offset": {"bar": "missed, with a mean error in a change of 0.92 eV, against a bar of 0.35 and 1.76 for predicting no change", "least_change_taken_as_resolved": "0.95 eV"}, "conduction offset": {"bar": "missed, with a mean error in a change of 0.70 eV, against a bar of 0.35 and 1.42 for predicting no change", "least_change_taken_as_resolved": "0.95 eV"}}}, "known_limit": "Our DFT code often warns that a k-mesh, which is shifted off Γ, lacks the crystal's symmetry. For 107 bulk crystals with that warning, the HSE06 gaps were within 0.1 eV of VASP's. Its effect on the slabs is untested.", "warnings": ["Nothing tests how far the two crystals would react in time, or whether this interface could be grown. Other faces, endings or oxygen contents can give very different values."], "caution": "Some of these results are doubtful; see the notes after them.", "substrate": {"formula": "ZrO2", "space_group": "P2_1/c", "lattice_lengths_A": [5.141, 5.22, 5.318], "face": "(110)", "cells_in_the_ending": 1, "outer_planes_before_relaxing": "ZrO₃, Zr at 0.5 Å, O at 0.8 Å, O at 1.5 Å", "on_the_relaxed_bare_face": "each element's outermost atom lies at a depth of 0.0 Å for O and 0.4 Å for Zr", "hse06_gap_eV": 5.2, "r2scan_rvv10_gap_without_spin_orbit_coupling_eV": 4.13, "spin_orbit_coupling_included": true, "bare_ionisation_energy_eV": 6.92, "bare_electron_affinity_eV": 1.71}, "film": {"formula": "LiNbO3", "space_group": "R3c", "lattice_lengths_A": [5.112, 5.112, 13.817], "face": "(11-20)", "cells_in_the_ending": 1, "outer_planes_before_relaxing": "O, O at 0.7 Å, O at 1.0 Å, Li₂Nb₂ at 1.7 Å (the cut goes through a plane of O₃, and leaves it partly filled, with O)", "on_the_relaxed_bare_face": "each element's outermost atom lies at a depth of 0.0 Å for O, 1.1 Å for Nb and 1.3 Å for Li", "note": "The lattice lengths are the unstrained crystal's, and the bare levels the strained film's.", "hse06_gap_eV": 5.04, "r2scan_rvv10_gap_without_spin_orbit_coupling_eV": 4.02, "spin_orbit_coupling_included": true, "bare_ionisation_energy_eV": 8.91, "bare_electron_affinity_eV": 3.87}, "fit": "1 cell of LiNbO₃(11-20) on 1 of ZrO₂(110), with [1-10-1] along [001], in 38.7 Å² and 140 atoms; the film is strained by −1.5% and −3.6% in the plane and +1.8% along its normal", "values": {"valence_offset_eV": -0.7, "conduction_offset_eV": -0.87, "work_of_separation_J_per_m2": 2.06, "shortest_distance_across_A": 2.0, "interface_dipole_eV": 1.29, "alignment": "staggered (type II), with the lower conduction edge in LiNbO₃ and the higher valence edge in ZrO₂"}, "standard_errors": {}, "definitions": {"valence_offset_eV": "The film's valence edge less the substrate's.", "conduction_offset_eV": "The film's conduction edge less the substrate's.", "work_of_separation_J_per_m2": "The energy to part the interface into two relaxed slabs, with the film still strained.", "shortest_distance_across_A": "The shortest distance between an atom of the substrate and one of the film.", "interface_dipole_eV": "How far joining raises the film's levels against the substrate's, from where a common vacuum level puts them."}, "search": ["the learned potential PET-MAD, with D3's dispersion, relaxed 32 placings of 2 pairs of endings, and has a work of separation of 2.05 J/m² for this one", "ZrO₂ ends, before relaxing and in one cell of its face, in ZrO₃, Zr at 0.5 Å, O at 0.8 Å, O at 1.5 Å", "LiNbO₃ ends, before relaxing and in one cell of its face, in O, O at 0.7 Å, O at 1.0 Å, Li₂Nb₂ at 1.7 Å (the cut goes through a plane of O₃, and leaves it partly filled, with O)"], "other_endings": ["in the same DFT with LiNbO₃ ending in O₂, O at 0.3 Å, Li₂Nb₂ at 1.0 Å, O₂ at 1.8 Å, which ranks 0.39 J/m² behind: valence offset −0.57 eV, conduction offset −0.74 eV, dipole +0.84 eV and work of separation 1.88 J/m², with a bare ionisation energy of 8.32 eV for LiNbO₃ and Nb–O nearest across (its joined cell's furthest atom, of O, moved 1.49 Å; less sure, for a rearranged joined cell)"], "bonding": "shortest distance across 2.00 Å (Nb–O, the film's atom first); contacts within 1.17 times their covalent radii and 0.7 Å of both atoms' shortest: Nb–O 5.2 per nm² at 2.00–2.03 Å, O–Zr 7.7 per nm² at 2.01–2.37 Å", "structure": {"cell_A": [[5.318, 0.0, 0.0], [-0.831, 7.28, 0.0], [0.0, 0.0, 51.84]], "symbols": "O O O Zr Zr O O Zr Zr O O O O O O Zr Zr O O Zr Zr O O O O O O Zr Zr O O Zr Zr O O O O O O Zr Zr O O Zr Zr O O O O O O Zr Zr O O Zr Zr O O O O O O Li Li Nb Nb O O O O O O Li Li Nb Nb O O O O O O Li Li Nb Nb O O O O O O Li Li Nb Nb O O O O O O Li Li Nb Nb O O O O O O Li Li Nb Nb O O O O O O Li Li Nb Nb O O O O O O Li Li Nb Nb O O O", "substrate_atoms": 60, "positions_from_the_learned_potential_A": [[2.78, 4.17, 6.71], [0.26, 4.27, 6.76], [3.08, 7.17, 6.84], [1.43, 2.59, 7.08], [1.54, 5.93, 7.21], [1.3, 0.49, 7.04], [-0.24, 2.27, 8.2], [4.1, 4.09, 8.34], [4.94, 0.22, 8.49], [2.44, 2.71, 8.73], [0.06, 5.82, 8.8], [2.69, 5.72, 8.92], [3.74, 0.65, 10.26], [1.09, 0.74, 10.34], [4.1, 3.64, 10.43], [1.44, 6.25, 10.57], [2.37, 2.4, 10.78], [1.44, 4.22, 11.02], [-0.31, 5.97, 11.75], [4.96, 0.51, 12.06], [-0.3, 3.96, 12.25], [2.35, 6.59, 12.35], [0.93, 2.19, 12.46], [3.59, 2.24, 12.52], [3.73, 4.42, 13.91], [1.07, 4.47, 13.96], [4.96, 0.07, 14.07], [2.3, 2.69, 14.18], [2.35, 6.15, 14.37], [2.3, 0.69, 14.68], [0.53, 2.43, 15.38], [-0.36, 4.26, 15.69], [0.53, 0.43, 15.89], [3.18, 3.06, 15.99], [0.93, 5.93, 16.1], [3.59, 5.98, 16.15], [4.56, 0.88, 17.55], [1.9, 0.94, 17.6], [-0.36, 3.81, 17.71], [2.3, 6.44, 17.82], [3.19, 2.61, 18.01], [2.3, 4.44, 18.32], [0.51, 6.17, 18.99], [0.46, 0.71, 19.34], [0.53, 4.17, 19.52], [3.17, 6.81, 19.64], [1.76, 2.4, 19.72], [4.42, 2.47, 19.79], [4.54, 4.64, 21.21], [1.91, 4.7, 21.18], [0.49, 0.23, 21.35], [3.11, 2.94, 21.43], [3.17, 6.38, 21.68], [3.15, 0.93, 21.9], [1.31, 2.66, 22.55], [0.46, 4.48, 22.93], [1.44, 0.65, 23.13], [3.87, 3.33, 23.33], [1.72, 6.1, 23.3], [4.42, 6.31, 23.52], [2.6, 6.68, 45.13], [2.92, 3.33, 44.69], [1.13, 1.08, 44.51], [4.65, 0.8, 43.66], [4.15, 4.36, 43.69], [1.27, 6.69, 44.01], [1.48, 2.89, 43.79], [0.7, 4.8, 43.89], [4.83, 2.6, 42.84], [2.34, 7.23, 42.6], [-0.3, 7.07, 42.23], [2.14, 2.59, 42.08], [3.49, 4.78, 41.86], [1.66, 4.4, 40.99], [1.95, 0.73, 41.19], [4.07, 2.89, 41.17], [3.67, 6.53, 41.12], [4.0, 1.15, 40.45], [1.76, 6.17, 40.22], [0.16, 3.55, 40.14], [2.81, 3.52, 39.56], [4.42, 6.18, 39.44], [1.32, 1.14, 39.23], [4.62, 0.79, 38.55], [4.21, 4.43, 38.52], [0.98, 6.52, 38.56], [1.4, 2.88, 38.52], [0.91, 4.78, 37.84], [4.84, 2.54, 37.63], [2.4, 7.16, 37.53], [-0.26, 7.16, 36.95], [2.18, 2.54, 36.84], [3.56, 4.78, 36.63], [1.55, 4.43, 35.95], [1.96, 0.79, 35.92], [4.06, 2.88, 35.95], [3.64, 6.52, 35.92], [3.98, 1.14, 35.24], [1.77, 6.18, 35.03], [0.16, 3.52, 34.93], [2.82, 3.52, 34.34], [4.42, 6.18, 34.24], [1.32, 1.14, 34.03], [4.62, 0.79, 33.35], [4.21, 4.43, 33.32], [0.98, 6.52, 33.35], [1.4, 2.88, 33.32], [0.91, 4.78, 32.64], [4.84, 2.54, 32.43], [2.4, 7.16, 32.33], [-0.26, 7.16, 31.74], [2.18, 2.54, 31.64], [3.56, 4.78, 31.43], [1.55, 4.43, 30.75], [1.96, 0.79, 30.72], [4.06, 2.88, 30.75], [3.64, 6.52, 30.72], [3.98, 1.14, 30.04], [1.74, 6.19, 29.84], [0.18, 3.49, 29.73], [2.84, 3.54, 29.16], [4.4, 6.16, 29.04], [1.3, 1.14, 28.75], [4.6, 0.8, 28.1], [4.22, 4.41, 28.05], [0.96, 6.54, 28.18], [1.41, 2.94, 28.12], [0.85, 4.77, 27.54], [4.94, 2.53, 27.03], [2.36, 7.07, 27.07], [-0.34, 6.99, 26.56], [2.39, 2.77, 26.52], [3.41, 4.95, 25.59], [1.69, 4.5, 25.9], [1.64, 1.14, 25.94], [4.19, 2.83, 25.26], [3.6, 6.81, 25.31], [3.11, 1.0, 24.77], [0.38, 3.94, 24.87], [0.19, 1.32, 24.67]], "relaxed_positions_A": [[2.78, 4.17, 6.71], [0.26, 4.27, 6.76], [3.08, 7.17, 6.84], [1.43, 2.59, 7.08], [1.54, 5.93, 7.21], [1.3, 0.49, 7.04], [-0.24, 2.27, 8.2], [4.1, 4.09, 8.34], [4.94, 0.22, 8.49], [2.44, 2.71, 8.73], [0.06, 5.82, 8.8], [2.69, 5.72, 8.92], [3.74, 0.65, 10.26], [1.09, 0.74, 10.34], [4.1, 3.64, 10.43], [1.44, 6.25, 10.57], [2.37, 2.4, 10.78], [1.44, 4.22, 11.02], [-0.31, 5.97, 11.75], [4.96, 0.51, 12.06], [-0.3, 3.96, 12.25], [2.35, 6.59, 12.35], [0.93, 2.19, 12.46], [3.59, 2.24, 12.52], [3.73, 4.42, 13.91], [1.07, 4.47, 13.96], [4.96, 0.07, 14.07], [2.3, 2.69, 14.18], [2.35, 6.15, 14.37], [2.3, 0.69, 14.68], [0.53, 2.43, 15.38], [-0.36, 4.26, 15.69], [0.53, 0.43, 15.89], [3.18, 3.06, 15.99], [0.93, 5.93, 16.1], [3.59, 5.98, 16.15], [4.56, 0.88, 17.55], [1.9, 0.94, 17.6], [-0.36, 3.81, 17.71], [2.3, 6.44, 17.82], [3.19, 2.61, 18.01], [2.3, 4.44, 18.32], [0.5, 6.17, 19.0], [0.47, 0.71, 19.34], [0.53, 4.18, 19.52], [3.16, 6.82, 19.65], [1.76, 2.39, 19.73], [4.42, 2.46, 19.79], [4.54, 4.64, 21.21], [1.9, 4.7, 21.18], [0.51, 0.22, 21.35], [3.11, 2.93, 21.43], [3.18, 6.37, 21.68], [3.17, 0.94, 21.92], [1.31, 2.65, 22.55], [0.47, 4.47, 22.93], [1.44, 0.65, 23.13], [3.86, 3.33, 23.34], [1.73, 6.1, 23.32], [4.43, 6.29, 23.52], [2.59, 6.69, 45.13], [2.91, 3.35, 44.69], [1.12, 1.1, 44.51], [4.64, 0.82, 43.66], [4.14, 4.38, 43.7], [1.26, 6.71, 44.02], [1.47, 2.9, 43.8], [0.69, 4.81, 43.9], [4.82, 2.62, 42.84], [2.33, 7.25, 42.6], [-0.31, 7.09, 42.24], [2.13, 2.61, 42.09], [3.48, 4.8, 41.86], [1.65, 4.41, 40.99], [1.93, 0.75, 41.19], [4.06, 2.9, 41.17], [3.66, 6.54, 41.13], [3.99, 1.17, 40.46], [1.74, 6.19, 40.22], [0.15, 3.56, 40.15], [2.8, 3.54, 39.56], [4.41, 6.19, 39.45], [1.31, 1.16, 39.24], [4.61, 0.81, 38.56], [4.2, 4.44, 38.53], [0.97, 6.53, 38.56], [1.38, 2.89, 38.52], [0.89, 4.8, 37.85], [4.83, 2.56, 37.64], [2.39, 7.17, 37.53], [-0.27, 7.17, 36.95], [2.17, 2.55, 36.85], [3.55, 4.8, 36.63], [1.54, 4.45, 35.95], [1.95, 0.8, 35.93], [4.04, 2.89, 35.96], [3.63, 6.53, 35.92], [3.97, 1.16, 35.25], [1.75, 6.2, 35.03], [0.15, 3.53, 34.93], [2.81, 3.53, 34.35], [4.41, 6.19, 34.25], [1.31, 1.16, 34.03], [4.61, 0.81, 33.35], [4.2, 4.44, 33.32], [0.97, 6.53, 33.36], [1.38, 2.89, 33.32], [0.89, 4.8, 32.64], [4.83, 2.56, 32.43], [2.39, 7.17, 32.33], [-0.27, 7.17, 31.75], [2.17, 2.55, 31.64], [3.55, 4.8, 31.43], [1.54, 4.45, 30.75], [1.95, 0.8, 30.72], [4.04, 2.89, 30.75], [3.63, 6.53, 30.72], [3.97, 1.16, 30.04], [1.73, 6.2, 29.85], [0.18, 3.48, 29.75], [2.84, 3.54, 29.15], [4.39, 6.17, 29.04], [1.3, 1.15, 28.74], [4.57, 0.83, 28.09], [4.16, 4.46, 27.97], [0.95, 6.56, 28.18], [1.39, 2.95, 28.12], [0.83, 4.78, 27.54], [4.94, 2.52, 27.03], [2.37, 7.05, 27.07], [-0.34, 7.0, 26.54], [2.39, 2.79, 26.52], [3.44, 4.94, 25.62], [1.68, 4.53, 25.9], [1.6, 1.18, 25.93], [4.17, 2.85, 25.25], [3.59, 6.82, 25.29], [3.09, 1.0, 24.78], [0.4, 3.92, 24.86], [0.17, 1.32, 24.65]], "largest_force_eV_per_A": 0.03}, "notes_on_the_results": {"warnings": ["LiNbO₃'s bare levels, and so the dipole, are those of its partly filled plane, and may be far from a real surface's. So may the line-up, where the crystals hardly bond.", "The joined cell has rearranged, moving an atom of O in LiNbO₃ by 2.5 Å, and another search could end elsewhere."]}, "run_times": ["structure search with the learned potential PET-MAD and D3 (140 atoms): 429 s on 16 vCPUs (Intel Xeon).", "r²SCAN+rVV10 potentials and edges of a bulk crystal in our DFT code, 2 runs (10 to 12 atoms): 6 s each on 16 vCPUs (AMD EPYC).", "HSE06 band edges of a bulk crystal in our DFT code, 2 runs (10 to 12 atoms): 7 to 9 s each on 16 vCPUs (AMD EPYC).", "r²SCAN+rVV10 relaxation of a slab in our DFT code, 5 runs (60 to 140 atoms): 32 to 377 s each on 16 vCPUs (AMD EPYC, Intel Xeon).", "r²SCAN+rVV10 single point of a slab in our DFT code, 5 runs (60 to 140 atoms): 27 to 126 s each on 16 vCPUs (AMD EPYC)."]}